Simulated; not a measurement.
{"film": "amorphous Ga–Zn oxide (Ga:Zn = 1:5)", "defect": "one H in an oxygen vacancy", "series": "Single H atoms in oxygen vacancies in amorphous Ga–Zn oxide (Ga:Zn = 1:5), from site to site", "method": "Plane-wave PAW DFT in our DFT code, at the one k-point (¼, ¼, ¼) and at the film's own fixed lattice. r²SCAN found the structures, with the middle of a smooth cutoff at 330 eV in the searches and then at 540 eV. HSE06, DD-PBE0 and HISS are single points at those structures, at 510 eV. DD-PBE0 has 1/ε∞ = 0.288 of exact exchange, by the film's calculated ε∞, and HISS is a double range-separated hybrid. An even number of electrons was relaxed without spin, and then tested for a lower magnetic state in r²SCAN, but in the hybrids only at saddles with a narrow gap. \"HSE06, relaxed\" is no single point, but has each structure converged again in HSE06. At each charge DFT relaxed starting structures about the site, and for a full shell that stayed there a learned potential proposed more. The lowest form at the site was taken, which needn't be the lowest in the cell. Where hops were searched, it then settled, step by step, into any lower minimum that it reaches with its electrons kept, either over less than 0.2 eV or, if that minimum is no hop away, by a way no higher than its lowest hop. Values are for the settled form unless they say otherwise. Only forms with the H on metal were searched, and a hydroxyl beside trapped electrons may lie lower. Further electrons count as the defect's if a metal within 4.2 Å of the H has a good share of them, so their trap may be a new bond beside it. Some starts at −1 moved metals or an O by 1 to 3 Å to make room for one, and how fast such a form arises is unknown. The learned potential followed up only the first round of those starts, and only where that gave a new or lower form. A hop moves an O or H by over 1.5 Å to another site, or changes what an H is bonded to. It keeps any trapped electrons at every minimum and saddle on its way, and in r²SCAN has a barrier back of at least 0.15 eV. Its barrier is r²SCAN's highest saddle over the start, with no zero-point energy or correction for images. Where it has several, those within 0.1 eV of that one were tested too, and some lower ones, as where its prefactor is large. Its rate adds the waiting time over any of them that lengthens the wait by a quarter or more in some method. An untested one may still be the slowest. A rate is along that one way, and counts no time in any minimum but the start. A hop's end may fall further. A single hop may be undone, so these aren't the activation energies of diffusion. Climbing-image nudged elastic bands (NEBs) ran towards the likeliest neighbouring minima. A saddle was sought at each hump, and any that converged was relaxed down both sides, until saddles, or NEBs with no hump, joined the two ends, or a few rounds had run. The lowest hops found are given, with each sort of end in turn. Rates are from harmonic transition-state theory with quantum modes and no thermal expansion, times Skodje and Truhlar's tunnelling factor for a parabolic barrier. A prefactor is one saddle's rate divided by exp(−barrier/kT), so it includes the zero-point energy, which the barrier leaves out. Every method's rate has r²SCAN's prefactor, in which any other mode within 15 cm⁻¹ of zero counts as 15. The modes are the whole cell's, at the lower cutoff. Structures and charges are r²SCAN's. In, Ga and Zn count as bonded to O within 2.65, 2.35 and 2.5 Å, and to H within 2.45, 2.2 and 2.25. A bond to O is broken or made if it passes that by 0.15 Å on both sides. Coordinates are in Å from the O, the vacant site, the H or the middle of two H.", "film's_making": "The film is modelled by 7 cubic, periodic and stoichiometric cells of 150 atoms, with no surface and no hydrogen of their own. A learned potential cooled each from a melt, at 30 K/ps from 1,900 to 700 K, at no pressure. Most compositions were cooled more slowly, but those like this one then tend to crystallise. 1 more of this film's cells was dropped for beginning to crystallise. r²SCAN relaxed the cells to zero pressure, though a cube keeps a shear stress of about 1 GPa, and aged them: it put a vacancy (neutral, and +2) or a proton at each O, or a hydride beside each metal atom, relaxed, undid that and relaxed again, and kept any form that was over 0.04 eV lower with no O–O or metal–metal bond. A wider search can still find lower ones. A sputtered or ALD film isn't made so, and its structure may differ.", "known_errors": "At 34 sites r²SCAN's search was repeated with twice the effort and another seed. Of their 50 lowest barriers, 37 stayed within 0.05 eV. The rest moved by a median of 24%, and three several-fold, mostly as the defect began in another form. At the full cutoff and with opposite finite differences, 12 hops' r²SCAN prefactors moved by 0.08 of a decade (root mean square; 20%), but the harmonic approximation itself wasn't tested. Converged again in cells eight times as large, in r²SCAN at the lower cutoff, 61 barriers moved by 0.10 eV (root mean square; 12% of their mean), and most where the defect rearranges the film widely. Nine more had saddles whose filled level lay over r²SCAN's conduction edge or within 0.3 eV of it, and at least four of those ionised. Even with their electrons kept at the defect, the nine fell by 25% on average (17% in HSE06 at those structures), and two by over 75%. At the same structures, 31 r²SCAN barriers differed in VASP by 0.05 eV (root mean square; 6%). Against the RPA at the same structures, 36 barriers of defects with H were on average 12% lower in r²SCAN, and 7 to 8% in HSE06 and DD-PBE0, while HISS's scattered by 12%. For 24 of bare vacancies, the root mean square difference was 5% in HSE06 and DD-PBE0, 10% in r²SCAN and 14% in HISS.", "lab_check": "We found no measured barrier or rate that is known to be this defect's, so these values are unchecked. Models of films' anneals and transistors' drift that were built on like calculations have missed their tests against measurements.", "cell": {"atoms": "Ga12 Zn60 O78", "side_Å": 12.41, "film's_density_g/cm³": 5.27}, "site": "cell 3, site 90 (Zn4), an O that was chosen at random, apart from its cell's others", "charges": [{"charge": "+1", "start": {"vacant_O_site_in_the_perfect_film": {"its_metals_(and_how_many_O_each_has)": "Zn at 1.93 Å (4 O), Zn at 1.96 Å (4 O), Zn at 1.99 Å (5 O), Zn at 2.10 Å (5 O)", "Bader_charge_e": -1.29, "electron's_potential_energy_over_the_mean_at_O_eV": 0.43}, "hydrogen_is": "H on metal", "hydrogen": [{"nearest_O_Å": 2.714, "its_metals": "Zn at 1.66 Å (3 O), Zn at 1.67 Å (3 O)", "Bader_charge_e": -0.44}]}, "search": "36 relaxations at neighbouring places, 30 NEBs and 32 saddles", "ionising": "It can give electrons to the conduction band, as it becomes a hydroxyl. In r²SCAN the lowest such way found has its top 2.73 eV over the start. That is only an upper bound, and has no rate, since the band lies well over its true edge at this k-point.", "hops": [{"hop": "from H on metal to a hydroxyl", "saddles_on_the_way": 1, "H_moves_Å": [2.23], "film's_change": {"furthest_move": "O by 0.46 Å"}, "saddle": {"its_unstable_mode_moves_most": "H", "hydrogen": [{"nearest_O_Å": 1.388, "next_O_Å": 2.5, "between_those_O_Å": 2.89, "nearest_O's_metals": "Ga at 1.88 Å (4 O), Zn at 1.94 Å (4 O), Zn at 2.00 Å (4 O)", "its_metals": "Zn at 1.86 Å (3 O), Zn at 2.05 Å (3 O)", "Bader_charge_e": 0.09}], "atoms_within_3.5_Å_of_the_moving_H_xyz": "H 0.00 0.00 0.00; O 0.25 -1.20 0.65; Zn 0.85 1.47 -0.77; Zn -1.53 1.35 -0.21; Ga -1.38 -1.01 1.57; Zn 2.03 -0.62 1.18; O -2.47 -0.34 0.22; O 2.46 0.45 -0.46; Zn -2.15 -0.84 -1.82; Zn 0.22 -3.02 -0.18; O -0.93 -2.55 -1.70; O -1.07 0.02 3.05; O 2.09 1.01 2.37; Zn 0.28 1.45 3.08; O -2.37 1.36 -2.07; O -0.77 -0.33 -3.36; Zn 0.47 -1.84 -2.94", "imaginary_wavenumber_cm⁻¹": 1283}, "end": {"hydrogen_is": "a hydroxyl", "hydrogen": [{"nearest_O_Å": 0.98, "next_O_Å": 2.46, "between_those_O_Å": 2.95, "nearest_O's_metals": "Ga at 1.95 Å (4 O), Zn at 2.02 Å (4 O), Zn at 2.04 Å (4 O)", "Bader_charge_e": 0.57}], "trapped_electrons": {"of_the_highest_filled_level": "Zn with 3 O has 19% (and gains 0.53 e), Zn with 3 O has 18% (and gains 0.49 e)", "closest_of_those_metals": "Zn–Zn at 2.39 Å, against 3.06 in the perfect film"}}, "end_over_the_start_eV": {"r²SCAN": 0.56, "HSE06": 0.59, "DD-PBE0": 0.64, "HISS": 0.83, "HSE06, relaxed": 0.59}, "barrier_eV": {"r²SCAN": 1.21, "HSE06": 1.33, "DD-PBE0": 1.4, "HISS": 1.64, "HSE06, relaxed": 1.33}, "barrier's_range_across_methods": {"eV": 0.43, "percent_of_their_mean": 31}, "zero-point_change_eV": -0.1, "rates": {"100 °C": {"prefactor_THz": 240.0, "log10_of_the_rate_per_second": {"r²SCAN": -2.0, "HSE06": -3.6, "DD-PBE0": -4.6, "HISS": -7.7, "HSE06, relaxed": -3.6}, "range_in_decades": 5.8, "H's_rate_over_D's": 4.2}, "250 °C": {"prefactor_THz": 64.0, "log10_of_the_rate_per_second": {"r²SCAN": 2.1, "HSE06": 1.0, "DD-PBE0": 0.3, "HISS": -2.0, "HSE06, relaxed": 1.0}, "range_in_decades": 4.1, "H's_rate_over_D's": 2.3}, "400 °C": {"prefactor_THz": 39.0, "log10_of_the_rate_per_second": {"r²SCAN": 4.5, "HSE06": 3.6, "DD-PBE0": 3.1, "HISS": 1.3, "HSE06, relaxed": 3.6}, "range_in_decades": 3.2, "H's_rate_over_D's": 1.9}}}, {"hop": "H moves among the metals", "saddles_on_the_way": 2, "H_moves_Å": [3.73], "film's_change": {"furthest_move": "O by 1.73 Å", "move_over_0.5_Å": "3 O and 2 Zn", "bonds_broken": "3 Zn–O", "bonds_made": "2 Zn–O"}, "saddle": {"its_unstable_mode_moves_most": "H", "hydrogen": [{"nearest_O_Å": 2.373, "its_metals": "Ga at 1.66 Å (4 O), Zn at 2.07 Å (3 O)", "Bader_charge_e": -0.45}], "atoms_within_3.5_Å_of_the_moving_H_xyz": "H 0.00 0.00 0.00; Ga 0.48 -1.59 -0.06; Zn -0.48 0.60 -1.93; Zn 1.76 0.61 1.44; O 0.90 -1.22 1.83; O 0.72 -0.82 -2.16; O -1.04 2.08 -0.99; O -0.98 -2.70 -0.09; O 0.99 2.44 1.27; Zn -0.84 -1.44 2.68; Zn -2.66 1.84 -0.23; Zn 1.38 2.88 -0.59; O 1.93 -2.67 -0.38", "imaginary_wavenumber_cm⁻¹": 164}, "end": {"hydrogen_is": "H on metal", "hydrogen": [{"nearest_O_Å": 2.72, "its_metals": "Zn at 1.68 Å (3 O), Zn at 1.77 Å (3 O)", "Bader_charge_e": -0.42}]}, "end_over_the_start_eV": {"r²SCAN": 0.1, "HSE06": 0.13, "DD-PBE0": 0.17, "HISS": 0.27, "HSE06, relaxed": 0.13}, "barrier_eV": {"r²SCAN": 1.28, "HSE06": 1.34, "DD-PBE0": 1.39, "HISS": 1.53, "HSE06, relaxed": 1.34}, "barrier's_range_across_methods": {"eV": 0.25, "percent_of_their_mean": 18}, "zero-point_change_eV": -0.07, "rates": {"100 °C": {"prefactor_THz": 96.0, "log10_of_the_rate_per_second": {"r²SCAN": -3.3, "HSE06": -4.1, "DD-PBE0": -4.8, "HISS": -6.7, "HSE06, relaxed": -4.1}, "range_in_decades": 3.4, "H's_rate_over_D's": 1.3}, "250 °C": {"prefactor_THz": 73.0, "log10_of_the_rate_per_second": {"r²SCAN": 1.5, "HSE06": 1.0, "DD-PBE0": 0.5, "HISS": -0.9, "HSE06, relaxed": 0.9}, "range_in_decades": 2.4, "H's_rate_over_D's": 1.2}, "400 °C": {"prefactor_THz": 65.0, "log10_of_the_rate_per_second": {"r²SCAN": 4.2, "HSE06": 3.8, "DD-PBE0": 3.4, "HISS": 2.3, "HSE06, relaxed": 3.8}, "range_in_decades": 1.9, "H's_rate_over_D's": 1.2}}}, {"hop": "from H on metal to a hydroxyl", "saddles_on_the_way": 1, "H_moves_Å": [2.08], "film's_change": {"furthest_move": "O by 0.68 Å", "move_over_0.5_Å": "2 O", "bonds_broken": "1 Zn–O"}, "saddle": {"its_unstable_mode_moves_most": "H", "hydrogen": [{"nearest_O_Å": 1.355, "next_O_Å": 2.84, "between_those_O_Å": 2.86, "nearest_O's_metals": "Ga at 1.88 Å (4 O), Zn at 2.00 Å (5 O), Zn at 2.06 Å (3 O)", "its_metals": "Zn at 1.71 Å (3 O), Zn at 1.87 Å (3 O)", "Bader_charge_e": 0.06}], "atoms_within_3.5_Å_of_the_moving_H_xyz": "H 0.00 0.00 0.00; O -1.15 -0.66 0.26; Zn -1.03 1.36 -0.10; Zn 1.39 1.12 -0.54; Ga -0.55 -1.50 1.83; Zn -1.46 -1.28 -1.62; O -1.82 1.10 -1.89; O 1.07 -2.21 1.46; O 2.95 0.02 -0.23; Zn 2.57 -1.05 1.41; O -0.20 -0.68 -3.14; Ga -0.38 1.19 -3.04; O -0.46 -0.34 3.25; O 1.07 2.09 -2.35; O -0.24 -2.98 -1.50; O -1.90 2.59 0.99", "imaginary_wavenumber_cm⁻¹": 1243}, "end": {"hydrogen_is": "a hydroxyl", "hydrogen": [{"nearest_O_Å": 0.974, "next_O_Å": 2.29, "between_those_O_Å": 2.79, "nearest_O's_metals": "Ga at 1.96 Å (4 O), Zn at 2.05 Å (3 O), Zn at 2.14 Å (5 O)", "Bader_charge_e": 0.57}], "trapped_electrons": {"of_the_highest_filled_level": "Zn with 3 O has 18% (and gains 0.48 e), Zn with 3 O has 17% (and gains 0.47 e), Zn with 4 O has 6% (and gains 0.13 e)", "closest_of_those_metals": "Zn–Zn at 2.36 Å, against 3.06 in the perfect film"}}, "end_over_the_start_eV": {"r²SCAN": 0.82, "HSE06": 0.83, "DD-PBE0": 0.89, "HISS": 1.05, "HSE06, relaxed": 0.83}, "barrier_eV": {"r²SCAN": 1.42, "HSE06": 1.5, "DD-PBE0": 1.56, "HISS": 1.74, "HSE06, relaxed": 1.5}, "barrier's_range_across_methods": {"eV": 0.33, "percent_of_their_mean": 21}, "zero-point_change_eV": -0.07, "rates": {"100 °C": {"prefactor_THz": 380.0, "log10_of_the_rate_per_second": {"r²SCAN": -4.6, "HSE06": -5.7, "DD-PBE0": -6.6, "HISS": -9.0, "HSE06, relaxed": -5.6}, "range_in_decades": 4.4, "H's_rate_over_D's": 3.6}, "250 °C": {"prefactor_THz": 130.0, "log10_of_the_rate_per_second": {"r²SCAN": 0.4, "HSE06": -0.3, "DD-PBE0": -1.0, "HISS": -2.7, "HSE06, relaxed": -0.3}, "range_in_decades": 3.1, "H's_rate_over_D's": 2.1}, "400 °C": {"prefactor_THz": 88.0, "log10_of_the_rate_per_second": {"r²SCAN": 3.3, "HSE06": 2.7, "DD-PBE0": 2.2, "HISS": 0.9, "HSE06, relaxed": 2.7}, "range_in_decades": 2.4, "H's_rate_over_D's": 1.8}}}]}], "note_on_the_runs": "A run of rough relaxations has up to four, with the time of all and the steps of the longest.", "run_times": ["rough r²SCAN relaxations of a search, in our DFT code, 9 runs (150 atoms): 276 to 917 s each on 4 vCPUs (AMD EPYC, Intel Xeon).", "rough r²SCAN bands, with their saddles and descents, in our DFT code, 16 runs (150 atoms): 107 to 3,413 s each on 8 vCPUs (AMD EPYC, Intel Xeon).", "rough r²SCAN bands, with their saddles and descents, in our DFT code, 14 runs (150 atoms): 150 to 5,228 s each on 4 vCPUs (AMD EPYC, Intel Xeon).", "r²SCAN saddle search and single point, in our DFT code, 4 runs (150 atoms): 181 to 859 s each on 8 vCPUs (AMD EPYC, Intel Xeon).", "single points in HSE06, DD-PBE0, HISS, with the search for lower states, in our DFT code, 6 runs (150 atoms): 36 to 46 s each on one H100.", "HSE06 saddle search and single point, in our DFT code, 3 runs (150 atoms): 22 to 30 s each on one H100.", "r²SCAN relaxation and single point, in our DFT code, 3 runs (150 atoms): 127 to 371 s each on 8 vCPUs (AMD EPYC, Intel Xeon).", "HSE06 relaxation and single point, in our DFT code, 3 runs (150 atoms): 20 to 23 s each on one H100.", "the whole cell's rough r²SCAN force constants, by finite differences, in our DFT code, 5 runs (150 atoms): 157 to 184 s each on one H100.", "single points in r²SCAN, HSE06, DD-PBE0, HISS, with the search for lower states, in our DFT code, 2 runs (150 atoms): 36 to 37 s each on one H100."]}